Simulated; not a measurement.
{"formula": "Ra4SeS3", "space_group": "Cmmm", "property": "effective masses", "method": {"name": "r²SCAN+rVV10 without spin–orbit coupling or phonons, as the bare bands' conductivity masses, averaged over each edge's carriers at 300 K", "program": "The DFT code and BoltzTraP2 26.3.1", "known_error": "In our tests against HSE06 with spin–orbit coupling, r²SCAN's mean masses were 8% off for the electrons of 12 semiconductors and 13% off for the holes of nine, which were mostly too light."}, "notes": ["A carrier's mass is the harmonic mean over directions.", "The distance to the next band is the least at one k-point, among the states within 0.1 eV of the edge.", "Spin–orbit coupling on its heavy atoms can change the masses markedly.", "Coordinates of k are in the reciprocal axes of the conventional cell.", "The remaining notes are on the crystal's structure and ground state.", "Nearly all the compounds of Ra from which the hull is built are copies of like elements' compounds, so a missing competing phase is likelier than usual.", "The gap in r²SCAN+rVV10 is typically 20 to 30% too narrow, by our tests.", "With spin–orbit coupling a gap in r²SCAN+rVV10 is usually too narrow, so it needn't be nearer the real one than the gap without."], "caution": "Some of these results are doubtful; see the notes after them.", "structure": {"cell": {"a": 9.392, "b": 13.282, "c": 4.695}, "sites": [["Ra", "4g", 0.2445, 0, 0], ["Ra", "4j", 0, 0.2473, 0.5], ["Se", "2c", 0.5, 0, 0.5], ["S", "2d", 0, 0, 0.5], ["S", "4e", 0.25, 0.25, 0]], "relaxed_in": "r²SCAN+rVV10", "starting_structure": "a guess, made by putting other elements into another crystal's structure, with its cell estimated from like compounds, by learned potentials and a fit to DFT's volumes"}, "values": {"electron_mass_mₑ": 0.45, "electron_density_of_states_mass_mₑ": 1.1, "effective_density_of_conduction_states_at_300_K_per_cm3": 2.7e+19, "conduction_bottom_at": "Γ", "distance_to_the_next_conduction_band_eV": 0.0, "hole_mass_mₑ": 1.1, "hole_masses_by_direction_mₑ": {"along a": 1.0, "along c": 1.0, "along b": 1.2}, "hole_density_of_states_mass_mₑ": 3.6, "effective_density_of_valence_states_at_300_K_per_cm3": 1.7e+20, "valence_top_at": "Γ", "distance_to_the_next_valence_band_eV": 0.0}, "ground_state": {"method": "r²SCAN+rVV10", "program": "dft", "energy_above_hull_meV_per_atom": 5, "magnetic_order": "none"}, "notes_on_the_results": {"notes": ["With spin–orbit coupling the valence top is at the zone-boundary point k = (0, 1, 0.5), so the holes' masses may differ from these."]}, "run_times": {"this_property": ["r²SCAN+rVV10 single point with band energies (8 atoms, 32 k-points, bands at 45 k-points): 36 s on 4 vCPUs (Intel Xeon).", "r²SCAN+rVV10 single point with band energies, 5 runs (8 atoms, 32 k-points): from 21 s (bands at 165 k-points) to 53 s (bands at 320 k-points) on 16 vCPUs (Intel Xeon), summing to 2.6 min.", "BoltzTraP2, band interpolation and Boltzmann transport (8 atoms, 8 bands, 699 irreducible k-points): 30 s on 4 vCPUs (Intel Xeon).", "Together these used 47 vCPU-minutes."]}}